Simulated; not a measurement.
{"property": "segregation of a dopant, solute or vacancy to a planar fault", "host": "GaSb", "host_structure": "zinc-blende", "fault": "antiphase boundary on (1 1 0)", "guest": "Zn on a site of Ga, at a charge of −1", "series": ["Guests on sites of Ga at the antiphase boundary on (1 1 0) in zinc-blende GaSb"], "definition": "A segregation energy is that of the cell with the guest at a site, less that with it at the reference, 7.6 Å from the fault's middle. A negative one means that the fault binds the guest. The two elements change places across the boundary, so that as built like atoms bond, as many of each. The cell has a uniform background of opposite charge, and no free carriers. The record is for this charge alone, which needn't be the stable one.", "method": "r²SCAN in VASP 6.6.1, with plane waves and PAW, in a fixed periodic cell of 128 sites, in which the faults lie 17 Å apart and the guest 10.6 Å from its images. The learned potential PET-MAD, which knows no charge, relaxed 16 starts, with the guest or its neighbours pushed off each site. r²SCAN relaxed every atom, from each ideal site, shaken and without symmetry. It took the PAW files Sb_GW, Ga and Zn, and our own optimiser moved the atoms. Any Bader charges are critic2's, on VASP's grid, and any moments are within the PAW spheres. The plane waves had a cutoff of 350 eV, with Gaussian smearing of 0.01 eV, and energies are taken to zero width. The k-mesh was 2×2×1, shifted off Γ. Each final structure was run with and without spin, unless it had closed shells and a gap of over 0.4 eV, and the lower state kept. HSE06 and PBEsol repeated the main sites as single points on r²SCAN's structures, at 350 and 350 eV. The structures were scaled by 0.999 for PBEsol, which brings the pure host to that functional's own volume. HSE06 began from r²SCAN's spin, at the one k-point (¼, ¼, ¼) and with a coarser grid for the orbitals, and its energies add r²SCAN's change from those to its own mesh and grid. There is no spin–orbit coupling, and no vibration or temperature. Neighbours are listed out to 3.24 Å, or to 1.22 times the nearest one's distance if that is more. The clean fault's and the perfect crystal's values are from smaller cells, with their own meshes and cutoffs. VASP's warning BRMIX is harmless where it comes from starting a charged cell with neutral atoms' densities.", "known_errors": "No segregation energy has been checked against a measurement. Wider or longer cells moved ten guests' energies by 0.003 eV (3%) on average, and at most by 0.019. A search with about three times the starts, and harder shakes, changed one of 32 cases drawn at random by over 0.01 eV: an interstitial H, by 0.08. None of those guests had a lone pair. Any checks and tests that are quoted were made in another program, our DFT code, on like cells. On 33 cases in semiconductors, the two programs' segregation energies differed on average by 0.005 eV (2%) in r²SCAN and 0.004 (2%) in HSE06, and at most by 0.04 of 1.5 eV.", "segregation_energy_on_the_site_nearest_the_fault's_middle_eV": {"r2SCAN": 0.202, "HSE06": 0.229, "PBEsol": 0.164}, "agreement": "The methods agree on the sign. They span 0.065, or 33% of their mean size.", "lowest_site_near_the_fault": {"height_ang": -3.27, "segregation_energy_eV": {"r2SCAN": -0.021, "HSE06": -0.023, "PBEsol": -0.021}}, "sites": [{"height_ang": -0.99, "segregation_energy_eV": {"r2SCAN": 0.202, "HSE06": 0.229, "PBEsol": 0.164}, "r2SCAN": {"without_the_guest": {"neighbours_ang": "1 Ga at 2.433, 3 Sb at 2.671"}, "neighbours_ang": "1 Ga at 2.380, 2 Sb at 2.619, 1 Sb at 2.627", "move_off_the_site_ang": 0.07, "bader_charge_e": 0.2, "gap_on_a_mesh_that_misses_the_band_edges_eV": 0.98}}, {"height_ang": -3.27, "segregation_energy_eV": {"r2SCAN": -0.021, "HSE06": -0.023, "PBEsol": -0.021}, "r2SCAN": {"without_the_guest": {"neighbours_ang": "2 Sb at 2.652, 1 Sb at 2.658, 1 Sb at 2.670"}, "neighbours_ang": "2 Sb at 2.614, 1 Sb at 2.625, 1 Sb at 2.632", "move_off_the_site_ang": 0.01, "bader_charge_e": 0.3, "gap_on_a_mesh_that_misses_the_band_edges_eV": 1.05}}, {"height_ang": -5.43, "segregation_energy_eV": {"r2SCAN": 0.006}, "r2SCAN": {"without_the_guest": {"neighbours_ang": "4 Sb at 2.655"}, "neighbours_ang": "4 Sb at 2.617", "move_off_the_site_ang": 0.01, "bader_charge_e": 0.3, "gap_on_a_mesh_that_misses_the_band_edges_eV": 1.09}}, {"height_ang": -7.59, "role": "the reference", "stands_at_eV": 0.0, "r2SCAN": {"without_the_guest": {"neighbours_ang": "4 Sb at 2.656"}, "neighbours_ang": "2 Sb at 2.616, 2 Sb at 2.622", "move_off_the_site_ang": 0.01, "bader_charge_e": 0.3, "gap_on_a_mesh_that_misses_the_band_edges_eV": 1.14}}], "clean_fault_r2SCAN": {"energy_mJ_per_m2": 201, "expansion_along_the_normal_ang": 0.016, "volume_for_each_site_ang3": 28.86}, "perfect_crystal_r2SCAN": {"space_group": "F-43m (216)", "unstrained_cell_to_which_the_indices_refer": {"a_ang": 6.133, "b_ang": 6.133, "c_ang": 6.133, "alpha": 90.0, "beta": 90.0, "gamma": 90.0}, "bulk_modulus_at_fixed_shape_and_sites_GPa": 54, "unstrained_gap_on_its_own_denser_mesh_eV": 0.44}, "structures_r2SCAN": {"about": "The atoms are those nearest the guest, in Å from it, with z along the fault's normal.", "cell_ang": [[8.673, -6.133, 0.0], [8.673, 6.133, 0.0], [0.0, 0.0, 34.724]], "at_a_height_of_-0.99_ang": ["Zn 0.000 0.000 0.000", "Ga -0.001 -1.417 1.912", "Sb 2.145 1.495 -0.132", "Sb -2.146 1.494 -0.132", "Sb -0.001 -1.444 -2.194", "Sb -0.001 -0.082 4.257", "Ga 2.143 -2.976 -2.244", "Ga -2.146 -2.975 -2.244", "Sb 2.145 -3.018 2.204", "Sb -2.148 -3.018 2.203", "Ga 4.324 -0.013 0.048", "Ga -4.325 -0.013 0.048", "Ga -0.001 0.027 -4.379", "Sb 2.179 3.112 2.187", "Sb -2.182 3.112 2.186", "Ga 2.191 3.146 -2.207", "Ga -2.194 3.145 -2.206"], "at_the_reference": ["Zn 0.000 0.000 0.000", "Sb 2.133 1.513 -0.007", "Sb -2.138 1.510 -0.008", "Sb -0.005 -1.517 -2.137", "Sb -0.004 -1.522 2.134", "Ga -0.005 -0.003 4.288", "Ga -0.006 -0.032 -4.313", "Ga 2.138 -3.060 2.166", "Ga 2.136 -3.054 -2.179", "Ga 4.319 0.038 -0.004", "Ga -2.147 -3.059 2.167", "Ga 2.184 3.063 2.126", "Ga -2.147 -3.054 -2.178", "Ga -2.194 3.062 2.124", "Ga -4.327 0.039 -0.003", "Ga 2.183 3.067 -2.138", "Ga -2.193 3.066 -2.138"]}, "run_times": ["r²SCAN relaxation of the perfect crystal, in VASP (2 atoms): 129 s on 16 vCPUs (AMD EPYC).", "a search of a boundary's structures on the learned potential PET-MAD (32 atoms): 47 s on 16 vCPUs (AMD EPYC).", "r²SCAN relaxation of a fault, with single points of it and of the perfect crystal, in VASP (32 atoms): 2,581 s on 32 vCPUs (AMD EPYC).", "a search of a guest's sites and forms on the learned potential PET-MAD (128 atoms): 54 s on 16 vCPUs (AMD EPYC).", "r²SCAN runs of the wide cell without a guest, in VASP, 2 runs (128 atoms): 585 to 2,312 s each on 32 vCPUs (AMD EPYC).", "r²SCAN relaxation and single point of a guest at one site, in VASP, 4 runs (128 atoms): 1,385 to 2,771 s each on 32 vCPUs (AMD EPYC, Intel Xeon).", "HSE06 single points on r²SCAN's structures, in VASP, 3 runs (128 atoms): 1,036 to 1,565 s each on 32 vCPUs (AMD EPYC).", "PBEsol search for the perfect crystal's volume, in VASP (2 atoms): 32 s on 16 vCPUs (AMD EPYC).", "PBEsol single points on r²SCAN's structures, in VASP, 3 runs (128 atoms): 164 to 194 s each on 32 vCPUs (AMD EPYC, Intel Xeon)."]}